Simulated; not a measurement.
{"formula": "Na7Ta(SO4)6", "space_group": "R-3", "property": "Bader charges", "method": {"name": "r²SCAN, with Bader's analysis of the density", "program": "our DFT code", "known_error": "In our tests on over 100 crystals, our DFT code's and VASP's mean charges of an element differed by 0.01 e in the median, and by about 0.3 e at most, in perchlorates, where our DFT code's match a calculation with all the electrons."}, "notes": ["Sites are numbered by element in the order of the structure's list, and are given only where an element's atoms differ by 0.05 e or more.", "A Bader charge is not an oxidation state: in a salt it's usually smaller, and in an alloy it also counts how the atoms share the space.", "Our own script averages the atoms' charges, and gives any maximum of the density on a bond between two like atoms of a non-metal or metalloid to those atoms.", "The values leave out spin–orbit coupling.", "The remaining notes are on the crystal's structure and ground state.", "In a wide-gap oxide of Ti, V, Nb, Ta, Mo or W, the gap in r²SCAN is typically 0 to 15% below the measured edge of absorption, by our tests.", "With spin–orbit coupling a gap in r²SCAN is usually too narrow, so it needn't be nearer the real one than the gap without."], "structure": {"cell": {"a": 13.948, "c": 8.846}, "sites": [["Na", "3a", 0, 0, 0], ["Na", "18f", 0.0581, 0.2773, 0.121], ["Ta", "3b", 0, 0, 0.5], ["S", "18f", 0.0266, 0.1991, 0.7343], ["O", "18f", 0.0134, 0.8487, 0.1152], ["O", "18f", 0.0156, 0.7291, 0.3132], ["O", "18f", 0.0294, 0.9019, 0.3747], ["O", "18f", 0.0855, 0.5646, 0.3843]], "relaxed_in": "r²SCAN", "starting_structure": "a guess, made by putting other elements into another crystal's structure, and relaxing or resizing it with learned potentials"}, "values": {"mean_charges_e": {"Na": 0.91, "Ta": 3.12, "S": 4.07, "O": -1.41}, "charges_of_unlike_sites_e": {"O1": -1.44, "O2": -1.44, "O3": -1.35, "O4": -1.43}, "mean_basin_volumes_Å3": {"Na": 9.1, "Ta": 8.9, "S": 3.6, "O": 16.8}}, "ground_state": {"method": "r²SCAN", "program": "our DFT code", "energy_above_hull_meV_per_atom": 0, "magnetic_order": "none"}, "run_times": {"this_property": ["Our DFT code, r²SCAN single point with Bader charges (38 atoms, 5×5×5 k-mesh): 39 s on 16 vCPUs (Intel Xeon)."]}}